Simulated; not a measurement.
{"formula": "P2Se2O9", "space_group": "Cc", "property": "surface energy and band edges", "of": {"face": "(1 0 0)", "terminations": ["half a plane of O, with PSeO4 at 0.75 Å beneath it as cut", "half a plane of O, with Se at 0.51 Å beneath it as cut"]}, "method": {"name": "r²SCAN on a slab", "program": "dft"}, "notes": ["The cut leaves half of one plane on each side, and a face that ends in a whole plane can have very different values.", "The cut breaks 9.7 Se–O (1.78 to 2.28 Å) and 1.6 P–O (1.55 Å) bonds per nm², for the two new faces together.", "The slab's two sides differ, so its energy and stress are their means, and any pair of numbers is in the order of the terminations.", "The slab is bare and stoichiometric. A learned potential (PET-OMat) chose its cut.", "The remaining notes are on the crystal's structure and ground state.", "The gap in r²SCAN is typically 20 to 30% too narrow, by our tests."], "caution": "Some of these results are doubtful; see the notes after them.", "values": {"mean_surface_energy_J_per_m2": null, "ionisation_energy_eV": null, "electron_affinity_eV": null}, "structure": {"cell": {"a": 5.175, "b": 13.237, "c": 9.312, "beta": 103.19}, "sites": [["P", "4a", 0, 0.0973, 0], ["P", "4a", 0.066, 0.1876, 0.5842], ["Se", "4a", 0.0278, 0.4627, 0.0449], ["Se", "4a", 0.2495, 0.1985, 0.2936], ["O", "4a", 0.01, 0.204, 0.9454], ["O", "4a", 0.0151, 0.1863, 0.4085], ["O", "4a", 0.0384, 0.2922, 0.6418], ["O", "4a", 0.0669, 0.0952, 0.1736], ["O", "4a", 0.1979, 0.027, 0.947], ["O", "4a", 0.2181, 0.4466, 0.4419], ["O", "4a", 0.3513, 0.1473, 0.6399], ["O", "4a", 0.3644, 0.3861, 0.1244], ["O", "4a", 0.4888, 0.1071, 0.3776]], "relaxed_in": "r²SCAN", "starting_structure": "a guess, made by putting other elements into another crystal's structure, and relaxing or resizing it with learned potentials", "slab": {"atoms": 182, "thickness_A": 17.6, "surface_cell": {"a": 9.31, "b": 13.24, "gamma": 90.0}}}, "ground_state": {"method": "r²SCAN", "program": "dft", "energy_above_hull_meV_per_atom": 36, "magnetic_order": "none"}, "notes_on_the_results": {"notes": ["As cut, the slab has an electric field inside, from a polar cut or from charge that passes between its sides, and it wasn't relaxed. Another termination of this face needn't have one. Such a field tilts a slab's levels, and makes its energy depend on its thickness. So its figures are unreliable, and none is given as a value."], "on_the_method": {"known_error": "None applies, since it gives no value."}}, "run_times": {"this_property": ["The learned potential PET-OMat, first guess at the structure, which DFT may not use (26 atoms): 16 s on 4 vCPUs (AMD EPYC).", "The learned potential PET-OMat, screening and relaxations of candidate slabs, 7 runs: from 11 s (at most 128 atoms) to 11 min (at most 128 atoms, 13 faces) on 16 vCPUs, summing to 32 min.", "r²SCAN single point, 20 runs: from 19 s (52 atoms, 24 k-points) to 15 min (130 atoms, 48 k-points, cell with vacuum) on 16 vCPUs (AMD EPYC), summing to 71 min.", "r²SCAN single point, 5 runs: from 20 s (26 atoms, 48 k-points) to 33 s (26 atoms, 54 k-points) on 4 vCPUs, summing to 2.1 min.", "r²SCAN relaxation in a fixed cell, 4 runs (cell with vacuum): from 35 s (52 atoms, 8 k-points, 10 steps) to 3.8 min (156 atoms, 4 k-points, 16 steps) on 16 vCPUs (AMD EPYC), summing to 7.2 min.", "r²SCAN single point with band energies, 2 runs (cell with vacuum): 68 s (78 atoms, 12 k-points, bands at 22 k-points) and 3.5 min (156 atoms, 6 k-points, bands at 14 k-points) on 16 vCPUs (AMD EPYC).", "r²SCAN single point with band energies, 2 runs (26 atoms, 24 k-points, bands at 1 k-point): 13 to 14 s each on 4 vCPUs (AMD EPYC).", "HSE06 single point with band energies (26 atoms, 24 k-points, bands at 3 k-points): 38 s on 16 vCPUs (AMD EPYC).", "HSE06 single point, 2 runs (cell with vacuum): 78 s (52 atoms, 6 k-points) and 2.9 min (104 atoms, 4 k-points) on 16 vCPUs (AMD EPYC).", "Together these used 32 vCPU-hours.", "These runs were for 6 cuts of its faces together."]}}